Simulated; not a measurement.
{"formula": "Sc8PtAu2", "space_group": "C2/m", "property": "plasma frequency and Fermi velocity", "method": {"name": "r²SCAN", "program": "The DFT code and BoltzTraP2 26.3.1", "known_error": "In our tests on 28 metals, its plasma frequencies missed the measured ones by 13% in the median and were mostly too high, most of all in the magnets Fe and FeSn, at 1.7 and 2.6 times the measured."}, "notes": ["BoltzTraP2 interpolated the bands from 900 irreducible k-points. The sums over the Fermi surface are at 300 K, without spin–orbit coupling. The plasma frequency is Drude's, unscreened. All electrons are taken to have one mean free path λ, which isn't calculated. Correlations that make electrons heavier are left out.", "These are the figures of the magnetic order that is given, and can change much with that order.", "The remaining notes are on the crystal's structure and ground state.", "r²SCAN can give a metal moments that are too large, or that the real one lacks, and can choose the wrong order."], "caution": "The crystal's structure or ground state is in some doubt; see the notes after the results.", "values": {"plasma_frequency_eV": 1.12, "rms_fermi_velocity_1e5_m_per_s": 1.76, "resistivity_times_mean_free_path_1e-16_ohm_m2": 74.1, "lowest_plasma_frequency_eV": 0.71, "highest_plasma_frequency_eV": 1.29, "resistivity_times_mean_free_path_along_best_axis_1e-16_ohm_m2": 53.7, "resistivity_times_mean_free_path_along_worst_axis_1e-16_ohm_m2": 155}, "structure": {"cell": {"a": 16.156, "b": 4.784, "c": 6.425, "beta": 108.48}, "sites": [["Sc", "4i", 0.0924, 0, 0.4452], ["Sc", "4i", 0.1639, 0, 0.962], ["Sc", "4i", 0.302, 0, 0.6991], ["Sc", "4i", 0.4746, 0, 0.2211], ["Pt", "2a", 0, 0, 0], ["Au", "4i", 0.3172, 0, 0.2932]], "relaxed_in": "r²SCAN", "starting_structure": "a guess, made by putting other elements into a known structure and scaling its cell"}, "ground_state": {"method": "r²SCAN", "program": "dft", "energy_above_hull_meV_per_atom": 26, "magnetic_order": "antiferromagnetic", "kind_of_order_is_decided_in_this_method": false}, "notes_on_the_results": {"notes": ["The plasma frequency is 1.29 eV along c, 1.28 along b and 0.71 normal to the bc plane, with a root mean square of 1.12. On their own k-mesh, these sums have 0.33 states per eV and atom at the Fermi level.", "The resistivity times λ is 53.7 × 10⁻¹⁶ Ω m² along b, 64.8 along c and 155 normal to the bc plane, with a harmonic mean of 74.1.", "The remaining notes are on the crystal's structure and ground state.", "The magnetic order is undecided, since the lowest states are too close to rank with confidence."]}, "run_times": {"this_property": ["r²SCAN single point with band energies, 8 runs (22 atoms, 216 k-points, spin-polarised): from 80 s (bands at 52 k-points) to 3.0 min (bands at 450 k-points) on 16 vCPUs (AMD EPYC), summing to 20 min.", "BoltzTraP2, band interpolation and Boltzmann transport, 4 runs (22 atoms, 26 bands): from 5 s (52 irreducible k-points) to 11 s (900 irreducible k-points) on 4 vCPUs (AMD EPYC), summing to 28 s.", "Together these used 5.3 vCPU-hours."]}}